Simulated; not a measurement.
{"series": "Interstitials at the I2 stacking fault on (0 0 0 1) in wurtzite CdSe", "what_changes": "the guest", "about": "These values are gathered from the members' own records, and the series may have further members that aren't given here. A pair of members is compared in the methods that have both. The methods disagree on it if two put it in opposite orders, each by more than any stated margin, and it's otherwise too close to tell if one is within that margin. Signs are counted likewise. A percentage is null where the mean size is within the margin. Agreement between methods doesn't show that they're right.", "quantities": [{"quantity": "the segregation energy on the lowest site found in the fault's own layers, in eV", "methods_and_checks": [{"for": ["interstitial He, neutral"], "about": "Each energy is against a site far from the fault, and is negative where the fault binds the guest. r²SCAN relaxed a member in VASP 6.6.1, with plane waves and PAW, and any other functional is a single point on that structure, scaled to its own volume but for HSE06, which had one k-point and adds r²SCAN's change from that to its mesh. No segregation energy has been checked against a measurement. Any checks and tests that are quoted were made in another program, our DFT code, on like cells. On 33 cases in semiconductors, the two programs' segregation energies differed on average by 0.005 eV (2%) in r²SCAN and 0.004 (2%) in HSE06, and at most by 0.04 of 1.5 eV."}, {"for": ["interstitial Li, at a charge of +1", "interstitial Na, at a charge of +1", "interstitial Cu, at a charge of +1"], "about": "Each energy is against a site far from the fault, and is negative where the fault binds the guest. The fault is polar: in r²SCAN an electron's potential energy steps by −0.051 eV across it, as the height rises towards the cation face. So a positive guest lies 0.051 eV higher anywhere above the fault, until free carriers screen the step. Its energies are shifted to count from the crystal on the other side, with the repeated cell's own field taken out. Every method takes r²SCAN's step, so they agree more than they otherwise would. r²SCAN relaxed a member in VASP 6.6.1, with plane waves and PAW, and any other functional is a single point on that structure, scaled to its own volume but for HSE06, which had one k-point and adds r²SCAN's change from that to its mesh. No segregation energy has been checked against a measurement. Any checks and tests that are quoted were made in another program, our DFT code, on like cells. On 33 cases in semiconductors, the two programs' segregation energies differed on average by 0.005 eV (2%) in r²SCAN and 0.004 (2%) in HSE06, and at most by 0.04 of 1.5 eV."}], "members": [{"member": "interstitial He, neutral", "r2SCAN": 0.105, "HSE06": 0.12, "PBEsol": 0.115}, {"member": "interstitial Li, at a charge of +1", "r2SCAN": -0.163, "HSE06": -0.178, "PBEsol": -0.115}, {"member": "interstitial Na, at a charge of +1", "r2SCAN": 0.264, "HSE06": 0.274, "PBEsol": 0.264}, {"member": "interstitial Cu, at a charge of +1", "r2SCAN": 0.001, "HSE06": -0.015, "PBEsol": 0.0}], "agreement": {"margin": 0.01, "all methods": {"on_each_member's_sign": {"agree": 3, "disagree": 0, "too_close_to_tell": 1}, "on_each_pair's_order": {"agree": 6, "disagree": 0}}, "HSE06 against r2SCAN": {"on_each_member's_sign": {"agree": 3, "disagree": 0, "too_close_to_tell": 1}, "on_each_pair's_order": {"agree": 6, "disagree": 0}, "mean_difference": -0.0015, "mean_absolute_difference_as_percent_of_the_mean_size": 10.5, "mean_absolute_difference_in_changes_between_members_as_percent_of_their_mean_size": 8.5}, "PBEsol against r2SCAN": {"on_each_member's_sign": {"agree": 3, "disagree": 0, "too_close_to_tell": 1}, "on_each_pair's_order": {"agree": 6, "disagree": 0}, "mean_difference": 0.0143, "mean_absolute_difference_as_percent_of_the_mean_size": 11.1, "mean_absolute_difference_in_changes_between_members_as_percent_of_their_mean_size": 11.3}}}]}